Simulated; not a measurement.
{"reaction": "MoCl4 + HI → MoHCl4I", "what": "Oxidative addition in the gas: the metal inserts into the I–H bond of HI.", "about": "One reaction of two uncharged molecules in the gas. The first is a precursor for atomic layer or chemical vapour deposition, a fragment of one or the product of its earlier exchanges, and the other a co-reactant, etchant, by-product or radical that it may meet. Such reactions run where doses overlap, and are only analogues of those on a surface. The reaction was listed by rule, so the same pair may react faster in another way, and its molecules may never have been made. Each is taken as a monomer, though some, such as BH3 and many of Al's, dimerise. Formulas show which atoms are joined, and no multiple bonds.", "method": {"program": "PySCF 2.15.1, in Gaussian basis sets with density fitting. Elements beyond Kr have scalar-relativistic core potentials, and lighter ones no relativity.", "search": "The learned potential OrbMol-v2 searched each molecule's shapes, conformers and spins. It sought the path from random guesses with the bonds half made, and by drawing the free molecules together, and followed each saddle down on both sides. Isomers of one complex are taken to interconvert freely.", "structures": "The lowest few forms of each molecule and the lowest path's saddles were relaxed in ωB97X-D3(BJ), in def2-TZVP with def2-SVP on C and H. So were that path's intermediates, and the reactants' complex and the deepest one where the potential binds them by over 34 kJ/mol, in one whole spin. That functional also gave the harmonic vibrations (by finite differences), the dipoles, the Mayer bond orders and the Hirshfeld charges, whose free atoms are spherical, spin-restricted Hartree–Fock ones."}, "no_result": "No minimum was found in which MoHCl4I stays as it's written. In ωB97X-D3(BJ) the lowest of its 2 starts relaxed to a form in which a new Cl–H bond has formed and a ligand has left the Mo. So no path was sought.", "run_times": ["search over shapes, conformers and spins, with the learned potential OrbMol-v2, 3 runs (2 to 7 atoms): 7 to 18 s each on 4 vCPUs (AMD EPYC, Intel Xeon).", "ωB97X-D3(BJ) relaxations and vibrations, and single points in four functionals, in PySCF (5 atoms): 1,090 s on 16 vCPUs (AMD EPYC).", "ωB97X-D3(BJ) relaxations and vibrations, and single points in four functionals, in PySCF (2 atoms): 11 s on 4 vCPUs (AMD EPYC).", "ωB97X-D3(BJ) relaxations and vibrations, and single points in four functionals, in PySCF (7 atoms): 798 s on 8 vCPUs (AMD EPYC)."]}